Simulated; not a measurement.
{"film": "amorphous In–Ga–Zn oxide (In:Ga:Zn = 4:1:1)", "defect": "an oxygen vacancy", "series": "Oxygen vacancies in amorphous In–Ga–Zn oxide (In:Ga:Zn = 4:1:1), from site to site", "method": "Plane-wave PAW DFT in our DFT code, at the one k-point (¼, ¼, ¼) and at the film's own fixed lattice. r²SCAN found the structures, with the middle of a smooth cutoff at 330 eV in the searches and then at 540 eV. HSE06, DD-PBE0 and HISS are single points at those structures, at 510 eV. DD-PBE0 has 1/ε∞ = 0.257 of exact exchange, by the film's calculated ε∞, and HISS is a double range-separated hybrid. An even number of electrons was relaxed without spin, and then tested for a lower magnetic state in r²SCAN, but in the hybrids only at saddles with a narrow gap. \"HSE06, relaxed\" is no single point, but has each structure converged again in HSE06. At each charge DFT relaxed starting structures about the site, and for a full shell that stayed there a learned potential proposed more. The lowest form at the site was taken, which needn't be the lowest in the cell. Where hops were searched, it then settled, step by step, into any lower minimum that it reaches with its electrons kept, either over less than 0.2 eV or, if that minimum is no hop away, by a way no higher than its lowest hop. Values are for the settled form unless they say otherwise. A vacancy lies at that O site of the perfect film which is left over when all O are matched to those by the least movement, so it can move while trapped electrons stay on some of the same metals. An ionised one often settles at another site, and its main level then includes that move. Annealing, which wasn't done, would let an ionised one find lower sites and the glass close up further about it, and so raise its levels. A hop moves an O or H by over 1.5 Å to another site, or changes what an H is bonded to. It keeps any trapped electrons at every minimum and saddle on its way, and in r²SCAN has a barrier back of at least 0.15 eV. Its barrier is r²SCAN's highest saddle over the start, with no zero-point energy or correction for images. Where it has several, those within 0.1 eV of that one were tested too, and some lower ones, as where its prefactor is large. Its rate adds the waiting time over any of them that lengthens the wait by a quarter or more in some method. An untested one may still be the slowest. A rate is along that one way, and counts no time in any minimum but the start. A hop's end may fall further. A single hop may be undone, so these aren't the activation energies of diffusion. Climbing-image nudged elastic bands (NEBs) ran towards the likeliest neighbouring minima. A saddle was sought at each hump, and any that converged was relaxed down both sides, until saddles, or NEBs with no hump, joined the two ends, or a few rounds had run. The lowest hops found are given, with each sort of end in turn. Rates are from harmonic transition-state theory with quantum modes and no thermal expansion, times Skodje and Truhlar's tunnelling factor for a parabolic barrier. A prefactor is one saddle's rate divided by exp(−barrier/kT), so it includes the zero-point energy, which the barrier leaves out. Every method's rate has r²SCAN's prefactor, in which any other mode within 15 cm⁻¹ of zero counts as 15. The modes are the whole cell's, at the lower cutoff. Structures and charges are r²SCAN's. In, Ga and Zn count as bonded to O within 2.65, 2.35 and 2.5 Å, and to H within 2.45, 2.2 and 2.25. A bond to O is broken or made if it passes that by 0.15 Å on both sides. Coordinates are in Å from the O, the vacant site, the H or the middle of two H.", "film's_making": "The film is modelled by 7 cubic, periodic and stoichiometric cells of 174 atoms, with no surface and no hydrogen of their own. A learned potential cooled each from a melt, at 10 K/ps from 1,900 to 700 K, at no pressure. 1 more of this film's cells was dropped for beginning to crystallise. r²SCAN relaxed the cells to zero pressure, though a cube keeps a shear stress of about 1 GPa, and aged them: it put a vacancy (neutral, and +2) or a proton at each O, or a hydride beside each metal atom, relaxed, undid that and relaxed again, and kept any form that was over 0.04 eV lower with no O–O or metal–metal bond. A wider search can still find lower ones. A sputtered or ALD film isn't made so, and its structure may differ.", "known_errors": "At 34 sites r²SCAN's search was repeated with twice the effort and another seed. Of their 50 lowest barriers, 37 stayed within 0.05 eV. The rest moved by a median of 24%, and three several-fold, mostly as the defect began in another form. At the full cutoff and with opposite finite differences, 12 hops' r²SCAN prefactors moved by 0.08 of a decade (root mean square; 20%), but the harmonic approximation itself wasn't tested. Converged again in cells eight times as large, in r²SCAN at the lower cutoff, 61 barriers moved by 0.10 eV (root mean square; 12% of their mean), and most where the defect rearranges the film widely. Nine more had saddles whose filled level lay over r²SCAN's conduction edge or within 0.3 eV of it, and at least four of those ionised. Even with their electrons kept at the defect, the nine fell by 25% on average (17% in HSE06 at those structures), and two by over 75%. At the same structures, 31 r²SCAN barriers differed in VASP by 0.05 eV (root mean square; 6%). Against the RPA at the same structures, 36 barriers of defects with H were on average 12% lower in r²SCAN, and 7 to 8% in HSE06 and DD-PBE0, while HISS's scattered by 12%. For 24 of bare vacancies, the root mean square difference was 5% in HSE06 and DD-PBE0, 10% in r²SCAN and 14% in HISS. ", "lab_check": "We found no measured barrier or rate that is known to be this defect's, so these values are unchecked. Models of films' anneals and transistors' drift that were built on like calculations have missed their tests against measurements.", "cell": {"atoms": "In48 Ga12 Zn12 O102", "side_Å": 13.17, "film's_density_g/cm³": 6.37}, "site": "cell 5, site 103 (In4), an O that was chosen at random, apart from its cell's others, but its defect then led to a lower form of the cell, in which it needn't be a typical one", "charges": [{"charge": "+2", "start": {"vacant_O_site_in_the_perfect_film,_which_isn't_the_chosen_one": {"its_metals_(and_how_many_O_each_has)": "Zn at 1.89 Å (4 O), In at 2.06 Å (4 O), In at 2.12 Å (5 O)", "Bader_charge_e": -1.25, "electron's_potential_energy_over_the_mean_at_O_eV": 0.21}}, "search": "27 relaxations at neighbouring places, 49 NEBs and 46 saddles", "hops": [{"hop": "the vacancy moves", "saddles_on_the_way": 1, "at_the_highest": "a rearrangement on the way", "film's_change": {"furthest_move": "O by 1.55 Å", "move_over_0.5_Å": "5 O and 1 In", "bonds_broken": "4 In–O and 2 Zn–O", "bonds_made": "4 In–O, 1 Ga–O and 1 Zn–O"}, "saddle": {"its_unstable_mode_moves_most": "O", "moving_O's_metals": "Zn at 1.89 Å (4 O), In at 2.05 Å (4 O)", "atoms_within_3.5_Å_of_the_moving_O_xyz": "O 0.00 0.00 0.00; Zn -0.18 0.98 -1.61; In 0.26 -1.96 -0.55; In 1.44 1.57 1.62; O -0.66 2.13 1.80; O -0.78 -1.62 2.29; O 1.51 2.01 -1.55; In -2.84 -0.87 -0.41; O -1.69 -2.34 -1.13; In -1.62 0.36 2.70; O 1.71 -0.35 2.66; O -1.22 2.71 -1.32; O -3.03 0.61 1.06; O 1.10 -2.08 -2.48; O -1.43 0.56 -3.07; In -2.36 2.54 0.39", "imaginary_wavenumber_cm⁻¹": 115}, "end": {"metals_about_the_emptied_site": "In2Ga"}, "end_over_the_start_eV": {"r²SCAN": -0.21, "HSE06": -0.3, "DD-PBE0": -0.3, "HISS": -0.33, "HSE06, relaxed": -0.31}, "barrier_eV": {"r²SCAN": 0.37, "HSE06": 0.3, "DD-PBE0": 0.3, "HISS": 0.29, "HSE06, relaxed": 0.29}, "barrier's_range_across_methods": {"eV": 0.08, "percent_of_their_mean": 25}, "zero-point_change_eV": -0.01, "rates": {"100 °C": {"prefactor_THz": 17.0, "log10_of_the_rate_per_second": {"r²SCAN": 8.2, "HSE06": 9.2, "DD-PBE0": 9.2, "HISS": 9.3, "HSE06, relaxed": 9.3}, "range_in_decades": 1.1}, "250 °C": {"prefactor_THz": 18.0, "log10_of_the_rate_per_second": {"r²SCAN": 9.7, "HSE06": 10.3, "DD-PBE0": 10.3, "HISS": 10.4, "HSE06, relaxed": 10.4}, "range_in_decades": 0.8}, "400 °C": {"prefactor_THz": 18.0, "log10_of_the_rate_per_second": {"r²SCAN": 10.5, "HSE06": 11.0, "DD-PBE0": 11.0, "HISS": 11.1, "HSE06, relaxed": 11.1}, "range_in_decades": 0.6}}}, {"hop": "the vacancy moves", "saddles_on_the_way": 1, "film's_change": {"furthest_move": "O by 1.58 Å", "move_over_0.5_Å": "2 O and 1 Ga", "bonds_broken": "1 In–O and 1 Ga–O", "bonds_made": "1 In–O, 2 Ga–O and 1 Zn–O"}, "saddle": {"its_unstable_mode_moves_most": "O", "moving_O's_metals": "In at 1.94 Å (4 O), In at 1.97 Å (4 O)", "atoms_within_3.5_Å_of_the_moving_O_xyz": "O 0.00 0.00 0.00; In -1.66 0.60 0.81; In 1.76 -0.12 0.87; O 2.46 -0.49 -1.14; Zn 1.19 2.54 -0.41; O -0.11 2.26 -1.85; O 0.42 -2.94 -0.66; O 2.29 1.94 1.11; O -3.01 1.29 -0.50; Ga -1.36 -2.95 -1.01; O -2.63 -0.64 2.21; O 0.55 0.03 3.46", "imaginary_wavenumber_cm⁻¹": 109}, "end": {"metals_about_the_emptied_site": "In2Ga"}, "end_over_the_start_eV": {"r²SCAN": 0.3, "HSE06": 0.25, "DD-PBE0": 0.25, "HISS": 0.29, "HSE06, relaxed": 0.27}, "barrier_eV": {"r²SCAN": 0.65, "HSE06": 0.59, "DD-PBE0": 0.6, "HISS": 0.68, "HSE06, relaxed": 0.58}, "barrier's_range_across_methods": {"eV": 0.1, "percent_of_their_mean": 16}, "zero-point_change_eV": -0.02, "rates": {"100 °C": {"prefactor_THz": 15.0, "log10_of_the_rate_per_second": {"r²SCAN": 4.3, "HSE06": 5.1, "DD-PBE0": 5.1, "HISS": 4.0, "HSE06, relaxed": 5.3}, "range_in_decades": 1.4}, "250 °C": {"prefactor_THz": 14.0, "log10_of_the_rate_per_second": {"r²SCAN": 6.8, "HSE06": 7.4, "DD-PBE0": 7.4, "HISS": 6.6, "HSE06, relaxed": 7.6}, "range_in_decades": 1.0}, "400 °C": {"prefactor_THz": 13.0, "log10_of_the_rate_per_second": {"r²SCAN": 8.2, "HSE06": 8.7, "DD-PBE0": 8.6, "HISS": 8.0, "HSE06, relaxed": 8.8}, "range_in_decades": 0.8}}}, {"hop": "the vacancy moves", "saddles_on_the_way": 2, "at_the_highest": "a rearrangement on the way", "film's_change": {"furthest_move": "O by 2.14 Å", "move_over_0.5_Å": "5 O and 1 In", "bonds_broken": "4 In–O", "bonds_made": "2 In–O, 1 Ga–O and 1 Zn–O"}, "saddle": {"its_unstable_mode_moves_most": "O", "moving_O's_metals": "Ga at 1.89 Å (4 O), In at 2.06 Å (5 O), In at 2.07 Å (4 O)", "atoms_within_3.5_Å_of_the_moving_O_xyz": "O 0.00 0.00 0.00; Ga -0.57 -1.38 -1.15; In -0.78 1.89 0.32; In 2.02 0.43 0.00; O 1.25 -1.83 -1.21; O 1.25 2.29 0.57; O -1.72 -2.11 0.13; O -2.08 0.61 1.66; In -0.76 -0.33 2.96; O -1.84 -0.86 -2.41; Zn -3.17 -0.86 0.61; O -2.20 2.48 -0.98", "imaginary_wavenumber_cm⁻¹": 60}, "end": {"metals_about_the_emptied_site": "In2Ga"}, "end_over_the_start_eV": {"r²SCAN": 0.93, "HSE06": 0.85, "DD-PBE0": 0.85, "HISS": 0.88}, "barrier_eV": {"r²SCAN": 1.15, "HSE06": 1.07, "DD-PBE0": 1.07, "HISS": 1.11, "HSE06, relaxed": 1.06}, "barrier's_range_across_methods": {"eV": 0.09, "percent_of_their_mean": 8}, "zero-point_change_eV": -0.01, "other_saddles_that_slow_it": [{"over_r²SCAN's_highest_eV": {"r²SCAN": -0.04, "HSE06": 0.06, "DD-PBE0": 0.06, "HISS": 0.18}, "imaginary_wavenumber_cm⁻¹": 116, "zero-point_change_eV": -0.03, "prefactor_THz": {"100 °C": 50.0, "250 °C": 48.0, "400 °C": 47.0}}], "rates": {"100 °C": {"prefactor_THz": 66.0, "log10_of_the_rate_per_second": {"r²SCAN": -1.8, "HSE06": -1.5, "DD-PBE0": -1.7, "HISS": -3.8, "HSE06, relaxed": -1.4}, "range_in_decades": 2.3}, "250 °C": {"prefactor_THz": 72.0, "log10_of_the_rate_per_second": {"r²SCAN": 2.6, "HSE06": 2.8, "DD-PBE0": 2.7, "HISS": 1.2, "HSE06, relaxed": 2.9}, "range_in_decades": 1.6}, "400 °C": {"prefactor_THz": 75.0, "log10_of_the_rate_per_second": {"r²SCAN": 5.0, "HSE06": 5.2, "DD-PBE0": 5.1, "HISS": 4.0, "HSE06, relaxed": 5.2}, "range_in_decades": 1.2}}, "notes": ["At the end, relaxing in HSE06 led to another structure, with a move of 0.7 Å, so that has no value.", "Its rates count the other saddle given too, while the barrier and the prefactor beside them are those of r²SCAN's highest alone. A height over it is from single points at both saddles, as the search left them, with spin tested only at a narrow gap. Relaxed HSE06 takes HSE06's."]}]}, {"charge": "0", "start": {"vacant_O_site_in_the_perfect_film": {"its_metals_(and_how_many_O_each_has)": "In at 2.14 Å (5 O), In at 2.16 Å (6 O), In at 2.20 Å (5 O), In at 2.23 Å (6 O)", "Bader_charge_e": -1.31, "electron's_potential_energy_over_the_mean_at_O_eV": -0.43}, "trapped_electrons": {"of_the_highest_filled_level": "In with 4 O has 21% (and gains 0.69 e), In with 5 O has 9% (and gains 0.27 e)", "closest_of_those_metals": "In–In at 2.96 Å, against 3.25 in the perfect film"}}, "search": "13 relaxations at neighbouring places, 17 NEBs and 18 saddles", "ionising": "It can give electrons to the conduction band. In r²SCAN the lowest such way found has its top 0.23 eV over the start. That is only an upper bound, and has no rate, since the band lies well over its true edge at this k-point. That way is lower than any hop that was found at this charge, so in r²SCAN it would probably ionise first.", "hops": [{"hop": "the vacancy moves", "saddles_on_the_way": 1, "film's_change": {"furthest_move": "O by 3.27 Å", "move_over_0.5_Å": "3 O and 1 In", "bonds_broken": "7 In–O", "bonds_made": "6 In–O and 1 Zn–O"}, "saddle": {"its_unstable_mode_moves_most": "O", "moving_O's_metals": "In at 1.99 Å (4 O), In at 2.08 Å (5 O), In at 2.32 Å (6 O)", "atoms_within_3.5_Å_of_the_moving_O_xyz": "O 0.00 0.00 0.00; In 1.84 -0.74 -0.09; In -1.25 1.59 -0.48; In -0.18 -0.16 2.31; O 0.88 -1.94 1.43; O -1.82 1.16 1.58; O -2.20 0.21 -1.71; O 0.54 2.72 -0.73; In -0.88 -1.49 -2.48; O -1.77 -2.50 -0.91; Zn -0.43 -3.18 0.37; Zn -3.21 -1.08 -0.49; In 2.14 2.59 0.85", "imaginary_wavenumber_cm⁻¹": 66}, "end": {"trapped_electrons": {"of_the_highest_filled_level": "In with 4 O has 28% (and gains 0.82 e), In with 4 O has 6% (and gains 0.17 e)", "closest_of_those_metals": "In–In at 3.28 Å, against 3.58 in the perfect film"}, "metals_about_the_emptied_site": "In3"}, "end_over_the_start_eV": {"r²SCAN": -0.54, "HSE06": -0.45, "DD-PBE0": -0.46, "HISS": -0.48, "HSE06, relaxed": -0.45}, "barrier_eV": {"r²SCAN": 1.19, "HSE06": 1.26, "DD-PBE0": 1.27, "HISS": 1.4, "HSE06, relaxed": 1.26}, "barrier's_range_across_methods": {"eV": 0.21, "percent_of_their_mean": 16}, "zero-point_change_eV": -0.02, "rates": {"100 °C": {"prefactor_THz": 5.2, "log10_of_the_rate_per_second": {"HSE06": -4.3, "DD-PBE0": -4.4, "HISS": -6.1, "HSE06, relaxed": -4.3}, "range_in_decades": 1.9}, "250 °C": {"prefactor_THz": 5.0, "log10_of_the_rate_per_second": {"HSE06": 0.6, "DD-PBE0": 0.5, "HISS": -0.8, "HSE06, relaxed": 0.6}, "range_in_decades": 1.3}, "400 °C": {"prefactor_THz": 4.9, "log10_of_the_rate_per_second": {"HSE06": 3.3, "DD-PBE0": 3.2, "HISS": 2.2, "HSE06, relaxed": 3.3}, "range_in_decades": 1.0}}, "notes": ["At the saddle, in r²SCAN, the highest filled level lies over the conduction edge or within 0.3 eV of it, so in a larger cell the band may take its electrons."]}]}], "note_on_the_runs": "A run of rough relaxations has up to four, with the time of all and the steps of the longest.", "run_times": ["rough r²SCAN relaxations of a search, in our DFT code, 28 runs (173 atoms): 66 to 621 s each on 8 vCPUs (AMD EPYC).", "rough r²SCAN bands, with their saddles and descents, in our DFT code, 143 runs (173 atoms): 115 to 1,645 s each on 8 vCPUs (AMD EPYC, Intel Xeon).", "r²SCAN saddle search and single point, in our DFT code, 4 runs (173 atoms): 207 to 535 s each on 8 vCPUs (AMD EPYC).", "single points in HSE06, DD-PBE0, HISS, with the search for lower states, in our DFT code, 8 runs (173 atoms): 38 to 95 s each on one H200.", "HSE06 saddle search and single point, in our DFT code, 4 runs (173 atoms): 29 to 32 s each on one H200.", "r²SCAN relaxation and single point, in our DFT code, 5 runs (173 atoms): 245 to 373 s each on 8 vCPUs (AMD EPYC).", "HSE06 relaxation and single point, in our DFT code, 4 runs (173 atoms): 21 to 28 s each on one H200.", "the whole cell's rough r²SCAN force constants, by finite differences, in our DFT code, 6 runs (173 atoms): 166 to 194 s each on one H200.", "the whole cell's rough r²SCAN force constants, by finite differences, in our DFT code (173 atoms): 237 s on one H100.", "single points in r²SCAN, HSE06, DD-PBE0, HISS, with the search for lower states, in our DFT code, 2 runs (173 atoms): 46 to 74 s each on one H100."]}